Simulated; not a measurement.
{"material": "F-43m InSb(110) on I4mm BaSrTi₂O₆(100) [perovskite (110)]", "family": "junctions of semiconductors and insulators", "design": {"substrate": "BaSrTi2O6", "film": "InSb", "fit": 1}, "method": "One abrupt interface between two stoichiometric slabs in vacuum, at 0 K, with the film strained to the substrate. Indices are on the axes of each space group's standard setting. Each crystal was relaxed beforehand in r²SCAN+rVV10 in VASP. The learned potential PET-MAD ranked its faces and endings, and with D3 chose the arrangement, and but for magnetic metals and some other magnets set the film's thinning and inner displacements and each slab's far face, which DFT holds as they are. r²SCAN+rVV10 in our DFT code (PAW, 480 eV, dipole correction) relaxed up to 6 Å on each side of the interface, and the same atoms of each slab alone, for up to three pairs of endings. The values are those of the pair with the highest work of separation less the cost of its two cuts, which is the potential's less what the bare slabs gain in DFT. Band edges are those of the unstrained bulk crystals in HSE06, plus any spin–orbit shift from r²SCAN in VASP, lined up by the atoms' potentials in each slab's middle, and followed to the interface along any field there.", "check_against_measurements": {"summary": "The valence offsets were compared with published measurements on 103 pairs, whatever face was measured, and the conduction offsets on 40, many of them derived from measured gaps. They were 0.91 and 0.93 eV off (root mean square). Half of the valence offsets were within 0.38 eV, but 19 missed by over 1 eV, and the worst by 3.9 eV. Sorted afterwards, those with a face that is said to be made neutral by a partly filled plane, or with a warning of a field, did no better than predicting no change, and those with a gap of over 6 eV were about 1.2 eV off. The work and the dipole are unchecked. About a fifth of the library was added after this comparison: most of its magnets, ordered alloys and semimetals, every crystal of over 24 atoms, and those with Pr, Nd or a noble gas.", "properties": {"valence offset": {"bar": "missed, with a mean error in a change of 0.92 eV, against a bar of 0.35 and 1.76 for predicting no change", "least_change_taken_as_resolved": "0.95 eV"}, "conduction offset": {"bar": "missed, with a mean error in a change of 0.70 eV, against a bar of 0.35 and 1.42 for predicting no change", "least_change_taken_as_resolved": "0.95 eV"}}}, "known_limit": "Our DFT code often warns that a k-mesh, which is shifted off Γ, lacks the crystal's symmetry. For 107 bulk crystals with that warning, the HSE06 gaps were within 0.1 eV of VASP's. Its effect on the slabs is untested.", "warnings": ["BaSrTi₂O₆ is a small ordered cell, which stands for a crystal whose mixed atoms are usually disordered. Its gap and band edges may differ from a random one's by a few tenths of an eV.", "Nothing tests how far the two crystals would react in time, or whether this interface could be grown. Other faces, endings or oxygen contents can give very different values."], "caution": "Some of these results are doubtful; see the notes after them.", "substrate": {"formula": "BaSrTi2O6", "space_group": "I4mm", "lattice_lengths_A": [5.577, 5.577, 7.928], "face": "(100)", "cells_in_the_ending": 1, "outer_planes_before_relaxing": "O₂, BaSrTi₂O₂ at 1.4 Å, O₄ at 2.8 Å (the cut goes through a plane of O₄, and leaves it partly filled, with O₂)", "on_the_relaxed_bare_face": "each element's outermost atom lies at a depth of 0.0 Å for O, 0.9 Å for Ba, 1.1 Å for Sr and 1.2 Å for Ti", "hse06_gap_eV": 3.31, "r2scan_rvv10_gap_without_spin_orbit_coupling_eV": 2.23, "spin_orbit_coupling_included": true, "bare_ionisation_energy_eV": 7.02, "bare_electron_affinity_eV": 3.72}, "film": {"formula": "InSb", "space_group": "F-43m", "lattice_lengths_A": [6.528, 6.528, 6.528], "face": "(110)", "cells_in_the_ending": 1, "outer_planes_before_relaxing": "InSb, InSb at 2.3 Å", "on_the_relaxed_bare_face": "each element's outermost atom lies at a depth of 0.0 Å for Sb and 0.8 Å for In", "note": "The lattice lengths are the unstrained crystal's, and the bare levels the strained film's.", "hse06_gap_eV": 0.09, "r2scan_rvv10_gap_without_spin_orbit_coupling_eV": 0.09, "spin_orbit_coupling_included": true, "bare_ionisation_energy_eV": 4.55, "bare_electron_affinity_eV": 4.46}, "fit": "3 cells of InSb(110) on 2 of BaSrTi₂O₆(100), with [1-1-2] along [001], in 88.4 Å² and 200 atoms; the film is strained by −0.8% and −1.3% in the plane and +0.9% along its normal", "values": {"valence_offset_eV": 3.24, "conduction_offset_eV": 0.02, "work_of_separation_J_per_m2": 0.62, "shortest_distance_across_A": 2.17, "interface_dipole_eV": 0.77, "alignment": "between types I and II, as the two conduction edges are nearly level"}, "standard_errors": {"valence_offset_eV": 0.2, "conduction_offset_eV": 0.2, "interface_dipole_eV": 0.2}, "definitions": {"valence_offset_eV": "The film's valence edge less the substrate's.", "conduction_offset_eV": "The film's conduction edge less the substrate's.", "work_of_separation_J_per_m2": "The energy to part the interface into two relaxed slabs, with the film still strained.", "shortest_distance_across_A": "The shortest distance between an atom of the substrate and one of the film.", "interface_dipole_eV": "How far joining raises the film's levels against the substrate's, from where a common vacuum level puts them.", "standard_errors": "Rough allowances for tied endings, a field in a slab, charge in r²SCAN's bands or a semimetal's gap on the k-mesh. They aren't statistical, and leave out the method's own error."}, "search": ["the learned potential PET-MAD, with D3's dispersion, relaxed 32 placings, and has a work of separation of 0.66 J/m² for this one", "BaSrTi₂O₆ ends, before relaxing and in one cell of its face, in O₂, BaSrTi₂O₂ at 1.4 Å, O₄ at 2.8 Å (the cut goes through a plane of O₄, and leaves it partly filled, with O₂)", "InSb ends, before relaxing and in one cell of its face, in InSb, InSb at 2.3 Å", "BaSrTi₂O₆'s indices are on its ordered cell's axes, and its (100) is the (110) face of its parent perovskite"], "other_endings": [], "bonding": "shortest distance across 2.17 Å (In–O, the film's atom first); contacts within 1.17 times their covalent radii and 0.7 Å of both atoms' shortest: In–O 3.4 per nm² at 2.17–2.26 Å, Sb–Ti 2.3 per nm² at 3.06–3.31 Å, Sb–Ba 2.3 per nm² at 3.27–3.97 Å, Sb–Sr 1.1 per nm² at 3.59 Å", "structure": {"cell_A": [[0.0, 7.928, 0.0], [-11.154, 0.0, 0.0], [0.0, 0.0, 56.0]], "symbols": "O O Ba Sr Ti Ti O O O O O O Ba Sr Ti Ti O O O O O O Ba Sr Ti Ti O O O O O O Ba Sr Ti Ti O O O O O O Ba Sr Ti Ti O O O O O O Ba Sr Ti Ti O O O O O O Ba Sr Ti Ti O O O O O O Ba Sr Ti Ti O O O O O O Ba Sr Ti Ti O O O O O O Ba Sr Ti Ti O O O O O O Ba Sr Ti Ti O O O O O O Ba Sr Ti Ti O O O O O O Ba Sr Ti Ti O O O O O O Ba Sr Ti Ti O O O O In Sb In Sb In Sb In Sb In Sb In Sb In Sb In Sb In Sb In Sb In Sb In Sb In Sb In Sb In Sb In Sb In Sb In Sb In Sb In Sb In Sb In Sb In Sb In Sb In Sb In Sb In Sb In Sb In Sb In Sb", "substrate_atoms": 140, "positions_from_the_learned_potential_A": [[-4.37, 2.05, 6.96], [-1.24, 5.78, 6.96], [-5.58, 7.88, 7.88], [-5.61, 3.92, 8.13], [-2.54, 5.9, 8.13], [-3.07, 1.96, 8.12], [-2.81, 7.87, 8.0], [-2.77, 3.89, 8.12], [-1.52, 5.95, 9.61], [-4.36, 5.86, 9.31], [-4.08, 1.87, 9.61], [-1.24, 1.91, 9.33], [-2.8, 3.93, 10.88], [-2.78, 7.92, 10.87], [-5.64, 1.98, 10.84], [-5.52, 5.98, 10.84], [-5.59, 3.87, 10.84], [-5.56, 7.84, 10.85], [-4.18, 1.91, 12.25], [-1.4, 1.91, 12.25], [-1.39, 5.87, 12.25], [-4.19, 5.87, 12.25], [-5.58, 7.89, 13.64], [-5.58, 3.95, 13.64], [-2.79, 5.95, 13.64], [-2.79, 1.98, 13.64], [-2.79, 7.84, 13.64], [-2.79, 3.88, 13.64], [-1.39, 5.87, 15.03], [-4.19, 5.87, 15.03], [-4.18, 1.91, 15.04], [-1.4, 1.91, 15.04], [-2.79, 3.93, 16.43], [-2.79, 7.92, 16.43], [-5.58, 1.98, 16.43], [-5.58, 5.95, 16.43], [-5.58, 3.88, 16.43], [-5.58, 7.84, 16.43], [-4.18, 1.91, 17.82], [-1.4, 1.91, 17.82], [-1.39, 5.87, 17.83], [-4.19, 5.87, 17.83], [-5.58, 7.89, 19.22], [-5.58, 3.95, 19.22], [-2.79, 5.95, 19.22], [-2.79, 1.98, 19.22], [-2.79, 7.84, 19.22], [-2.79, 3.88, 19.22], [-1.42, 5.9, 20.68], [-4.22, 5.86, 20.56], [-4.15, 1.9, 20.67], [-1.38, 1.91, 20.65], [-2.77, 3.92, 21.99], [-2.79, 7.87, 22.05], [-5.56, 1.97, 21.96], [-5.57, 5.96, 21.99], [-5.59, 3.86, 21.99], [-5.56, 7.85, 22.0], [-4.31, 1.91, 23.54], [-1.4, 1.88, 23.47], [-1.22, 5.83, 23.53], [-4.1, 5.84, 23.22], [-5.6, 7.88, 24.85], [-5.6, 3.94, 24.6], [-3.07, 5.86, 24.85], [-2.71, 1.96, 24.72], [-2.87, 7.74, 24.69], [-2.79, 3.83, 24.76], [-4.5, 5.72, 25.81], [-1.94, 1.66, 26.33], [-9.95, 2.05, 6.96], [-6.82, 5.78, 6.96], [-0.0, 7.88, 7.88], [-0.03, 3.92, 8.13], [-8.11, 5.9, 8.13], [-8.64, 1.96, 8.12], [-8.38, 7.87, 8.0], [-8.35, 3.89, 8.12], [-7.09, 5.95, 9.61], [-9.94, 5.86, 9.31], [-9.66, 1.87, 9.61], [-6.81, 1.91, 9.33], [-8.38, 3.93, 10.88], [-8.36, 7.92, 10.87], [-0.06, 1.98, 10.84], [-11.1, 5.98, 10.84], [-0.01, 3.87, 10.84], [-11.14, 7.84, 10.85], [-9.76, 1.91, 12.25], [-6.97, 1.91, 12.25], [-6.97, 5.87, 12.25], [-9.76, 5.87, 12.25], [0.0, 7.89, 13.64], [0.0, 3.95, 13.64], [-8.37, 5.95, 13.64], [-8.37, 1.98, 13.64], [-8.37, 7.84, 13.64], [-8.37, 3.88, 13.64], [-6.97, 5.87, 15.03], [-9.76, 5.87, 15.03], [-9.76, 1.91, 15.04], [-6.97, 1.91, 15.04], [-8.37, 3.93, 16.43], [-8.37, 7.92, 16.43], [0.0, 1.98, 16.43], [0.0, 5.95, 16.43], [0.0, 3.88, 16.43], [0.0, 7.84, 16.43], [-9.76, 1.91, 17.82], [-6.97, 1.91, 17.82], [-6.97, 5.87, 17.83], [-9.76, 5.87, 17.83], [0.0, 7.89, 19.22], [0.0, 3.95, 19.22], [-8.37, 5.95, 19.22], [-8.37, 1.98, 19.22], [-8.37, 7.84, 19.22], [-8.37, 3.88, 19.22], [-6.99, 5.89, 20.65], [-9.78, 5.88, 20.59], [-9.71, 1.89, 20.71], [-6.94, 1.91, 20.58], [-8.37, 3.94, 21.96], [-8.37, 7.88, 21.97], [-11.1, 1.97, 22.04], [-0.09, 5.98, 22.04], [-11.15, 3.87, 22.04], [-0.0, 7.87, 22.07], [-9.89, 1.99, 23.6], [-7.09, 1.9, 23.25], [-6.86, 5.92, 23.52], [-9.69, 5.96, 23.33], [-0.04, 7.92, 25.07], [-0.01, 3.97, 24.74], [-8.52, 5.88, 24.67], [-8.17, 1.93, 24.72], [-8.35, 0.04, 24.8], [-8.34, 4.0, 24.72], [-9.68, 5.94, 26.08], [-6.72, 2.19, 25.86], [-2.99, 3.83, 48.22], [-5.65, 4.02, 49.04], [-2.7, 0.31, 46.51], [-1.79, 5.57, 46.41], [-2.72, 4.22, 44.12], [-5.53, 4.2, 44.12], [-2.72, 0.26, 41.79], [-1.81, 5.52, 41.79], [-2.72, 4.22, 39.46], [-5.53, 4.2, 39.46], [-2.72, 0.26, 37.13], [-1.81, 5.52, 37.13], [-2.72, 4.22, 34.8], [-5.53, 4.2, 34.8], [-2.72, 0.26, 32.47], [-1.81, 5.52, 32.47], [-2.74, 4.41, 29.97], [-5.56, 4.04, 30.04], [-2.58, 0.44, 27.98], [-1.73, 5.68, 27.6], [-10.43, 1.18, 48.22], [-1.94, 1.38, 49.04], [-10.13, 5.59, 46.51], [-9.23, 2.92, 46.41], [-10.16, 1.58, 44.12], [-1.81, 1.56, 44.12], [-10.16, 5.54, 41.79], [-9.25, 2.88, 41.79], [-10.16, 1.58, 39.46], [-1.81, 1.56, 39.46], [-10.16, 5.54, 37.13], [-9.25, 2.88, 37.13], [-10.16, 1.58, 34.8], [-1.81, 1.56, 34.8], [-10.16, 5.54, 32.47], [-9.25, 2.88, 32.47], [-10.18, 1.53, 30.16], [-1.79, 1.75, 30.29], [-10.15, 5.3, 28.06], [-9.58, 2.57, 27.64], [-6.71, 6.47, 48.22], [-9.37, 6.67, 49.04], [-6.41, 2.95, 46.51], [-5.51, 0.28, 46.41], [-6.44, 6.86, 44.12], [-9.25, 6.85, 44.12], [-6.44, 2.9, 41.79], [-5.53, 0.24, 41.79], [-6.44, 6.86, 39.46], [-9.25, 6.85, 39.46], [-6.44, 2.9, 37.13], [-5.53, 0.24, 37.13], [-6.44, 6.86, 34.8], [-9.25, 6.85, 34.8], [-6.44, 2.9, 32.47], [-5.53, 0.24, 32.47], [-6.38, 6.67, 30.3], [-9.18, 6.82, 30.19], [-6.84, 2.33, 28.04], [-5.36, 0.04, 28.15]], "relaxed_positions_A": [[-4.37, 2.05, 6.96], [-1.24, 5.78, 6.96], [-5.58, 7.88, 7.88], [-5.61, 3.92, 8.13], [-2.54, 5.9, 8.13], [-3.07, 1.96, 8.12], [-2.81, 7.87, 8.0], [-2.77, 3.89, 8.12], [-1.52, 5.95, 9.61], [-4.36, 5.86, 9.31], [-4.08, 1.87, 9.61], [-1.24, 1.91, 9.33], [-2.8, 3.93, 10.88], [-2.78, 7.92, 10.87], [-5.64, 1.98, 10.84], [-5.52, 5.98, 10.84], [-5.59, 3.87, 10.84], [-5.56, 7.84, 10.85], [-4.18, 1.91, 12.25], [-1.4, 1.91, 12.25], [-1.39, 5.87, 12.25], [-4.19, 5.87, 12.25], [-5.58, 7.89, 13.64], [-5.58, 3.95, 13.64], [-2.79, 5.95, 13.64], [-2.79, 1.98, 13.64], [-2.79, 7.84, 13.64], [-2.79, 3.88, 13.64], [-1.39, 5.87, 15.03], [-4.19, 5.87, 15.03], [-4.18, 1.91, 15.04], [-1.4, 1.91, 15.04], [-2.79, 3.93, 16.43], [-2.79, 7.92, 16.43], [-5.58, 1.98, 16.43], [-5.58, 5.95, 16.43], [-5.58, 3.88, 16.43], [-5.58, 7.84, 16.43], [-4.18, 1.91, 17.82], [-1.4, 1.91, 17.82], [-1.39, 5.87, 17.83], [-4.19, 5.87, 17.83], [-5.58, 7.89, 19.22], [-5.58, 3.95, 19.22], [-2.79, 5.95, 19.22], [-2.79, 1.98, 19.22], [-2.79, 7.84, 19.22], [-2.79, 3.88, 19.22], [-1.42, 5.9, 20.66], [-4.21, 5.85, 20.54], [-4.16, 1.9, 20.65], [-1.39, 1.91, 20.63], [-2.77, 3.91, 21.99], [-2.79, 7.87, 22.04], [-5.56, 1.97, 21.96], [-5.56, 5.96, 22.0], [-5.59, 3.86, 21.97], [-5.57, 7.85, 21.97], [-4.32, 1.91, 23.51], [-1.4, 1.88, 23.46], [-1.21, 5.83, 23.52], [-4.1, 5.85, 23.2], [-5.6, 7.88, 24.8], [-5.59, 3.94, 24.61], [-3.05, 5.86, 24.86], [-2.72, 1.94, 24.71], [-2.87, 7.76, 24.67], [-2.82, 3.83, 24.74], [-4.49, 5.72, 25.8], [-1.95, 1.67, 26.32], [-9.95, 2.05, 6.96], [-6.82, 5.78, 6.96], [-0.0, 7.88, 7.88], [-0.03, 3.92, 8.13], [-8.11, 5.9, 8.13], [-8.64, 1.96, 8.12], [-8.38, 7.87, 8.0], [-8.35, 3.89, 8.12], [-7.09, 5.95, 9.61], [-9.94, 5.86, 9.31], [-9.66, 1.87, 9.61], [-6.81, 1.91, 9.33], [-8.38, 3.93, 10.88], [-8.36, 7.92, 10.87], [-0.06, 1.98, 10.84], [-11.1, 5.98, 10.84], [-0.01, 3.87, 10.84], [-11.14, 7.84, 10.85], [-9.76, 1.91, 12.25], [-6.97, 1.91, 12.25], [-6.97, 5.87, 12.25], [-9.76, 5.87, 12.25], [0.0, 7.89, 13.64], [0.0, 3.95, 13.64], [-8.37, 5.95, 13.64], [-8.37, 1.98, 13.64], [-8.37, 7.84, 13.64], [-8.37, 3.88, 13.64], [-6.97, 5.87, 15.03], [-9.76, 5.87, 15.03], [-9.76, 1.91, 15.04], [-6.97, 1.91, 15.04], [-8.37, 3.93, 16.43], [-8.37, 7.92, 16.43], [0.0, 1.98, 16.43], [0.0, 5.95, 16.43], [0.0, 3.88, 16.43], [0.0, 7.84, 16.43], [-9.76, 1.91, 17.82], [-6.97, 1.91, 17.82], [-6.97, 5.87, 17.83], [-9.76, 5.87, 17.83], [0.0, 7.89, 19.22], [0.0, 3.95, 19.22], [-8.37, 5.95, 19.22], [-8.37, 1.98, 19.22], [-8.37, 7.84, 19.22], [-8.37, 3.88, 19.22], [-6.99, 5.88, 20.63], [-9.77, 5.87, 20.58], [-9.72, 1.89, 20.69], [-6.95, 1.92, 20.56], [-8.37, 3.95, 21.97], [-8.37, 7.89, 21.98], [-11.09, 1.97, 22.05], [-0.08, 5.98, 22.04], [-11.15, 3.87, 22.02], [-0.01, 7.87, 22.06], [-9.89, 1.99, 23.57], [-7.09, 1.89, 23.23], [-6.86, 5.91, 23.49], [-9.68, 5.95, 23.31], [-0.04, 7.92, 25.08], [-0.02, 3.96, 24.76], [-8.53, 5.89, 24.68], [-8.15, 1.95, 24.74], [-8.35, 0.03, 24.78], [-8.33, 4.0, 24.7], [-9.71, 5.9, 26.05], [-6.73, 2.18, 25.86], [-2.98, 3.84, 48.25], [-5.64, 4.04, 49.07], [-2.68, 0.32, 46.54], [-1.77, 5.58, 46.44], [-2.71, 4.24, 44.14], [-5.51, 4.22, 44.15], [-2.71, 0.27, 41.82], [-1.8, 5.54, 41.82], [-2.71, 4.24, 39.49], [-5.51, 4.22, 39.49], [-2.71, 0.27, 37.16], [-1.8, 5.54, 37.16], [-2.71, 4.24, 34.83], [-5.51, 4.22, 34.83], [-2.71, 0.27, 32.5], [-1.8, 5.54, 32.5], [-2.74, 4.43, 30.02], [-5.56, 4.07, 30.04], [-2.66, 0.47, 28.01], [-1.76, 5.71, 27.62], [-10.41, 1.2, 48.25], [-1.92, 1.4, 49.07], [-10.11, 5.61, 46.54], [-9.21, 2.94, 46.44], [-10.14, 1.59, 44.14], [-1.8, 1.58, 44.15], [-10.14, 5.56, 41.82], [-9.23, 2.9, 41.82], [-10.14, 1.59, 39.49], [-1.8, 1.58, 39.49], [-10.14, 5.56, 37.16], [-9.23, 2.9, 37.16], [-10.14, 1.59, 34.83], [-1.8, 1.58, 34.83], [-10.14, 5.56, 32.5], [-9.23, 2.9, 32.5], [-10.19, 1.54, 30.22], [-1.8, 1.77, 30.3], [-10.17, 5.29, 28.08], [-9.59, 2.55, 27.67], [-6.7, 6.48, 48.25], [-9.36, 6.68, 49.07], [-6.4, 2.97, 46.54], [-5.49, 0.3, 46.44], [-6.43, 6.88, 44.14], [-9.23, 6.86, 44.15], [-6.43, 2.92, 41.82], [-5.51, 0.26, 41.82], [-6.43, 6.88, 39.49], [-9.23, 6.86, 39.49], [-6.43, 2.92, 37.16], [-5.51, 0.26, 37.16], [-6.43, 6.88, 34.83], [-9.23, 6.86, 34.83], [-6.43, 2.92, 32.5], [-5.51, 0.26, 32.5], [-6.37, 6.7, 30.35], [-9.17, 6.83, 30.19], [-6.84, 2.32, 28.1], [-5.44, -0.05, 28.07]], "largest_force_eV_per_A": 0.032}, "notes_on_the_results": {"warnings": ["BaSrTi₂O₆'s bare levels, and so the dipole, are those of its partly filled plane, and may be far from a real surface's. So may the line-up, where the crystals hardly bond.", "r²SCAN inverts InSb's bands, at least with spin–orbit coupling, so its shifts are those of its p and s levels at Γ, which were told apart once beforehand. Its edges are less sure for that.", "In r²SCAN's narrower gaps the two crystals' bands overlap, so charge that passes between them may make the offsets too small."]}, "run_times": ["structure search with the learned potential PET-MAD and D3 (200 atoms): 427 s on 16 vCPUs (AMD EPYC).", "r²SCAN+rVV10 potentials and edges of a bulk crystal in our DFT code, 2 runs (2 to 10 atoms): 5 to 10 s each on 16 vCPUs (AMD EPYC).", "HSE06 band edges of a bulk crystal in our DFT code, 2 runs (2 to 10 atoms): 6 to 11 s each on 16 vCPUs (AMD EPYC).", "r²SCAN+rVV10 relaxation of a slab in our DFT code, 3 runs (60 to 200 atoms): 70 to 881 s each on 16 vCPUs (Intel Xeon).", "r²SCAN+rVV10 single point of a slab in our DFT code, 3 runs (60 to 200 atoms): 67 to 298 s each on 16 vCPUs (AMD EPYC, Intel Xeon)."]}